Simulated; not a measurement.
{"material": "Fd-3m LaPt₂(100) on P-4m2 AlInAs₂(100) [zincblende (110)]", "family": "metals on semiconductors and insulators", "design": {"substrate": "AlInAs2", "film": "LaPt2", "fit": 1}, "method": "One abrupt interface between two stoichiometric slabs in vacuum, at 0 K, with the film strained to the substrate. Indices are on the axes of each space group's standard setting. Each crystal was relaxed beforehand in r²SCAN+rVV10 in VASP. The learned potential PET-MAD ranked its faces and endings, and with D3 chose the arrangement, and but for magnetic metals and some other magnets set the film's thinning and inner displacements and each slab's far face, which DFT holds as they are. r²SCAN+rVV10 in our DFT code (PAW, 480 eV, dipole correction) relaxed up to 6 Å on each side of the interface, and the same atoms of each slab alone, for up to three pairs of endings. The values are those of the pair with the highest work of separation less the cost of its two cuts, which is the potential's less what the bare slabs gain in DFT. That pair's bare film is then compared, by its shape, with a table, made once beforehand, of the substrates that this library's calculations relaxed for the same cut of its face. Here the most like of them lies clearly above the lowest in a cell that tiles this one, of those with no more paired anions. So the film is also started from that lowest slab, strained to fit, and relaxed and run in the same way as the search's. It ends 0.15 J/m² lower, so the work of separation, the film's bare levels and the dipole are that film's. Band edges are those of the unstrained bulk crystals in HSE06, plus any spin–orbit shift, lined up by the atoms' potentials in each slab's middle, and followed to the interface along any field there. The spin–orbit shifts of AlInAs₂ are from r²SCAN in VASP.", "check_against_measurements": {"summary": "The barriers were compared with published measurements on 249 pairs, whatever face was measured and with a pair's two barriers related by its measured gap, and were 0.45 eV off for electrons and 0.53 for holes (root mean square), with the largest misses on wide gaps. Their differences between two substrates under one metal beat predicting none, though for electrons only narrowly without the gaps of over 5 eV, but those between two metals on one substrate didn't: they were 0.44 eV off against 0.38, though 70% of those measured at 0.2 eV or more had the right sign. The works were compared with those of 62 pairs, mostly from liquid drops on ceramics or glass and then raised by 28% (the median by which the solid metals' calculated surface energies exceed their liquids' measured surface tensions), and were 0.76 J/m² too high on average, most of all on nitrides, SiC and diamond, and their differences were worse than predicting none (1.04 against 0.54 J/m²). The dipole is unchecked. Where two metals' barriers were calculated to differ by 0.65 eV or more, the measured difference was typically a third of that, so a ranking of metals is the calculation's, and may not hold in real contacts. The 25 electron barriers that were calculated at 0.6 eV or less, with 1.5 eV or more for holes, were 0.5 eV too low on average. About a fifth of the library was added after this comparison: most of its magnets, ordered alloys and semimetals, every crystal of over 24 atoms, and those with Pr, Nd or a noble gas. Eleven electron barriers with those metals, seven of them Cr's, were then 0.77 eV off, or 0.43 without Cr on BN, which was 2.2 eV too low. Three more were stopped unfinished.", "properties": {"electron barrier": {"bar": "missed, with an error in a change of substrate of 0.63 eV, against a bar of 0.40 and 1.31 for predicting no change", "least_change_taken_as_resolved": "0.65 eV"}, "hole barrier": {"bar": "missed, with an error in a change of substrate of 0.80 eV, against a bar of 0.40 and 1.71 for predicting no change", "least_change_taken_as_resolved": "0.8 eV"}}, "failed": {"a barrier's change between two metals on one substrate": "an error of 0.44 eV, against a bar of 0.40 and 0.38 for predicting no change", "work of separation": "an error in a change of 1.04 J/m², against a bar of 0.45 and 0.54 for predicting no change"}}, "known_limit": "Against measurements of liquid metals on crystals with a gap, this method's works of separation did worse than predicting no change. They are those of ideal, clean faces, and can be many times the measured ones, above all on diamond, SiC and nitrides.", "warnings": ["Under this face, AlInAs₂'s ordered cell has planes with unlike shares of In and Al, where a random alloy's are alike. So its bare levels and the values belong to this ordering and ending, and needn't be the alloy's.", "AlInAs₂ is a small ordered cell, which stands for a crystal whose mixed atoms are usually disordered. Its gap and band edges may differ from a random one's by a few tenths of an eV.", "Nothing tests how far the two crystals would react in time, or whether this interface could be grown. Other faces, endings or oxygen contents can give very different values."], "caution": "Some of these results are doubtful; see the notes after them.", "substrate": {"formula": "AlInAs2", "space_group": "P-4m2", "lattice_lengths_A": [4.14, 4.14, 5.898], "face": "(100)", "cells_in_the_ending": 1, "outer_planes_before_relaxing": "AlAs, InAs at 2.1 Å", "on_the_relaxed_bare_face": "each element's outermost atom lies at a depth of 0.0 Å for As, 0.8 Å for Al and 2.2 Å for In", "hse06_gap_eV": 1.4, "r2scan_rvv10_gap_without_spin_orbit_coupling_eV": 1.22, "spin_orbit_coupling_included": true, "bare_ionisation_energy_eV": 5.45, "bare_electron_affinity_eV": 4.05}, "film": {"formula": "LaPt2", "space_group": "Fd-3m", "lattice_lengths_A": [7.801, 7.801, 7.801], "face": "(100)", "cells_in_the_ending": 1, "outer_planes_before_relaxing": "La, Pt₂ at 1.0 Å, La at 2.0 Å, Pt₂ at 2.9 Å", "on_the_relaxed_bare_face": "each element's outermost atom lies at a depth of 0.0 Å for Pt and 0.4 Å for La", "note": "The lattice lengths are the unstrained crystal's, and the bare levels the strained film's.", "bare_work_function_eV": 2.64}, "fit": "5 cells of LaPt₂(100) on 6 of AlInAs₂(100), with [031] along [001], in 146.5 Å² and 234 atoms; the film is strained by +0.7% and −4.4% in the plane and +2.6% along its normal", "values": {"electron_barrier_eV": 0.58, "hole_barrier_eV": 0.81, "work_of_separation_J_per_m2": 1.73, "shortest_distance_across_A": 2.45, "interface_dipole_eV": -1.99}, "standard_errors": {}, "definitions": {"electron_barrier_eV": "The substrate's conduction edge less the Fermi level.", "hole_barrier_eV": "The Fermi level less the substrate's valence edge.", "work_of_separation_J_per_m2": "The energy to part the interface into two relaxed slabs, with the film still strained.", "shortest_distance_across_A": "The shortest distance between an atom of the substrate and one of the film.", "interface_dipole_eV": "How far joining raises the film's levels against the substrate's, from where a common vacuum level puts them."}, "search": ["the learned potential PET-MAD, with D3's dispersion, relaxed 64 placings of 6 pairs of endings, and has a work of separation of 2.00 J/m² for this one, against its own bare slabs", "AlInAs₂ ends, before relaxing and in one cell of its face, in AlAs, InAs at 2.1 Å", "LaPt₂ ends, before relaxing and in one cell of its face, in La, Pt₂ at 1.0 Å, La at 2.0 Å, Pt₂ at 2.9 Å", "AlInAs₂'s indices are on its ordered cell's axes, and its (100) is the (110) face of its parent zincblende"], "other_endings": ["with AlInAs₂ ending in InAs, AlAs at 2.1 Å, the search's own cells rank 0.06 J/m² behind in the same DFT, and that pair was taken no further", "with LaPt₂ ending in Pt₂, La at 1.0 Å, Pt₂ at 2.0 Å, La at 2.9 Å, the search's own cells rank 0.21 J/m² behind in the same DFT, and that pair was taken no further"], "bonding": "shortest distance across 2.45 Å (Pt–Al, the film's atom first); contacts within 1.17 times their covalent radii and 0.7 Å of both atoms' shortest: Pt–Al 6.8 per nm² at 2.45–2.65 Å, Pt–As 2.0 per nm² at 2.50–2.64 Å, La–As 12.3 per nm² at 2.86–3.41 Å, La–Al 2.0 per nm² at 3.15–3.23 Å, La–In 2.0 per nm² at 3.21–3.37 Å", "structure": {"cell_A": [[0.0, 11.796, 0.0], [-12.419, 0.0, 0.0], [0.0, 0.0, 50.4]], "symbols": "In As Al As In As Al As In As Al As In As Al As In As Al As In As Al As In As Al As In As Al As In As Al As In As Al As In As Al As In As Al As In As Al As In As Al As In As Al As In As Al As In As Al As In As Al As In As Al As In As Al As In As Al As In As Al As In As Al As In As Al As In As Al As In As Al As In As Al As In As Al As In As Al As In As Al As In As Al As In As Al As In As Al As In As Al As In As Al As In As Al As Pt Pt La Pt Pt La Pt Pt La Pt Pt La Pt Pt La Pt Pt La Pt Pt La Pt Pt La Pt Pt La Pt Pt La Pt Pt La Pt Pt La Pt Pt La Pt Pt La Pt Pt La Pt Pt La Pt Pt La Pt Pt La Pt Pt La Pt Pt La Pt Pt La Pt Pt La Pt Pt La Pt Pt La Pt Pt La Pt Pt La Pt Pt La Pt Pt La Pt Pt La Pt Pt La", "substrate_atoms": 144, "positions_from_the_learned_potential_A": [[-8.28, 11.36, 8.13], [-6.21, 4.08, 7.47], [-6.21, 2.95, 9.65], [-8.28, 1.6, 9.72], [-8.28, 11.78, 11.81], [-6.21, 4.27, 11.78], [-6.21, 2.95, 13.86], [-8.28, 1.6, 13.86], [-8.28, 0.0, 15.93], [-6.21, 4.3, 15.93], [-6.21, 2.95, 18.0], [-8.28, 1.6, 18.0], [-8.28, 0.0, 20.07], [-6.21, 4.3, 20.07], [-6.21, 2.95, 22.14], [-8.28, 1.6, 22.14], [-8.28, 0.0, 24.21], [-6.21, 4.3, 24.21], [-6.22, 2.9, 26.27], [-8.26, 1.53, 26.37], [-8.58, 0.47, 28.79], [-6.25, 4.14, 28.42], [-5.74, 2.72, 30.47], [-6.63, 0.6, 31.45], [-8.28, 5.46, 8.13], [-6.21, 9.97, 7.47], [-6.21, 8.85, 9.65], [-8.28, 7.5, 9.72], [-8.28, 5.88, 11.81], [-6.21, 10.16, 11.78], [-6.21, 8.85, 13.86], [-8.28, 7.5, 13.86], [-8.28, 5.9, 15.93], [-6.21, 10.2, 15.93], [-6.21, 8.85, 18.0], [-8.28, 7.5, 18.0], [-8.28, 5.9, 20.07], [-6.21, 10.2, 20.07], [-6.21, 8.85, 22.14], [-8.28, 7.5, 22.14], [-8.28, 5.9, 24.21], [-6.21, 10.2, 24.21], [-6.23, 8.89, 26.4], [-8.26, 7.51, 26.33], [-8.27, 5.8, 28.32], [-6.34, 10.09, 28.71], [-5.33, 8.9, 30.91], [-7.96, 7.06, 30.61], [-4.14, 11.36, 8.13], [-2.07, 4.08, 7.47], [-2.07, 2.95, 9.65], [-4.14, 1.6, 9.72], [-4.14, 11.78, 11.81], [-2.07, 4.27, 11.78], [-2.07, 2.95, 13.86], [-4.14, 1.6, 13.86], [-4.14, 0.0, 15.93], [-2.07, 4.3, 15.93], [-2.07, 2.95, 18.0], [-4.14, 1.6, 18.0], [-4.14, 0.0, 20.07], [-2.07, 4.3, 20.07], [-2.07, 2.95, 22.14], [-4.14, 1.6, 22.14], [-4.14, 0.0, 24.21], [-2.07, 4.3, 24.21], [-2.09, 2.97, 26.34], [-4.15, 1.56, 26.26], [-4.28, 11.65, 28.27], [-1.85, 4.29, 28.46], [-2.2, 3.45, 31.0], [-3.64, 2.02, 29.58], [-4.14, 5.46, 8.13], [-2.07, 9.97, 7.47], [-2.07, 8.85, 9.65], [-4.14, 7.5, 9.72], [-4.14, 5.88, 11.81], [-2.07, 10.16, 11.78], [-2.07, 8.85, 13.86], [-4.14, 7.5, 13.86], [-4.14, 5.9, 15.93], [-2.07, 10.2, 15.93], [-2.07, 8.85, 18.0], [-4.14, 7.5, 18.0], [-4.14, 5.9, 20.07], [-2.07, 10.2, 20.07], [-2.07, 8.85, 22.14], [-4.14, 7.5, 22.14], [-4.14, 5.9, 24.21], [-2.07, 10.2, 24.21], [-2.11, 8.83, 26.24], [-4.18, 7.48, 26.3], [-4.08, 5.62, 28.14], [-2.05, 10.21, 28.28], [-2.63, 8.97, 30.34], [-3.92, 6.94, 30.32], [-0.0, 11.36, 8.13], [-10.35, 4.08, 7.47], [-10.35, 2.95, 9.65], [-12.42, 1.6, 9.72], [-12.42, 11.78, 11.81], [-10.35, 4.27, 11.78], [-10.35, 2.95, 13.86], [0.0, 1.6, 13.86], [0.0, 0.0, 15.93], [-10.35, 4.3, 15.93], [-10.35, 2.95, 18.0], [0.0, 1.6, 18.0], [0.0, 0.0, 20.07], [-10.35, 4.3, 20.07], [-10.35, 2.95, 22.14], [0.0, 1.6, 22.14], [0.0, 0.0, 24.21], [-10.35, 4.3, 24.21], [-10.28, 2.93, 26.17], [-0.0, 1.7, 26.16], [-12.36, 0.16, 28.16], [-10.34, 4.28, 28.13], [-10.08, 1.25, 31.28], [-0.19, 1.51, 30.49], [-0.0, 5.46, 8.13], [-10.35, 9.97, 7.47], [-10.35, 8.85, 9.65], [-12.42, 7.5, 9.72], [-12.42, 5.88, 11.81], [-10.35, 10.16, 11.78], [-10.35, 8.85, 13.86], [0.0, 7.5, 13.86], [0.0, 5.9, 15.93], [-10.35, 10.2, 15.93], [-10.35, 8.85, 18.0], [0.0, 7.5, 18.0], [0.0, 5.9, 20.07], [-10.35, 10.2, 20.07], [-10.35, 8.85, 22.14], [0.0, 7.5, 22.14], [0.0, 5.9, 24.21], [-10.35, 10.2, 24.21], [-10.27, 8.95, 26.32], [-12.38, 7.69, 26.11], [-12.37, 6.03, 28.0], [-10.34, 10.19, 28.43], [-10.29, 7.36, 31.39], [-0.16, 7.29, 30.38], [-6.65, 6.23, 42.93], [-5.4, 3.97, 42.92], [-8.51, 3.92, 42.64], [-6.0, 8.06, 41.04], [-8.51, 6.86, 41.03], [-6.02, 5.09, 40.23], [-7.88, 2.73, 39.09], [-9.12, 5.08, 39.1], [-7.26, 7.45, 38.11], [-7.27, 4.52, 37.13], [-4.8, 5.64, 37.17], [-9.66, 6.16, 36.09], [-6.68, 6.26, 35.1], [-5.44, 3.95, 35.12], [-8.78, 3.81, 33.49], [-6.15, 8.36, 33.15], [-8.5, 6.99, 33.13], [-5.68, 5.58, 32.34], [-1.68, 8.59, 42.93], [-0.43, 6.33, 42.92], [-3.54, 6.27, 42.64], [-1.03, 10.41, 41.04], [-3.54, 9.21, 41.03], [-1.05, 7.45, 40.23], [-2.91, 5.09, 39.09], [-4.16, 7.44, 39.1], [-2.29, 9.81, 38.11], [-2.26, 6.84, 37.19], [-12.21, 8.04, 37.15], [-4.56, 8.25, 35.8], [-1.67, 8.64, 35.23], [-0.43, 6.24, 35.22], [-1.97, 6.96, 32.78], [-0.94, 10.5, 33.42], [-3.49, 9.53, 32.61], [-12.25, 10.25, 30.83], [-4.16, 1.51, 42.93], [-2.91, 11.05, 42.92], [-6.02, 10.99, 42.64], [-3.52, 3.34, 41.04], [-6.03, 2.14, 41.03], [-3.54, 0.37, 40.23], [-5.39, 9.81, 39.09], [-6.64, 0.36, 39.1], [-4.77, 2.74, 38.11], [-4.8, 11.58, 37.11], [-2.34, 1.0, 37.07], [-7.27, 1.7, 36.08], [-4.22, 1.55, 35.03], [-3.05, 10.94, 35.1], [-6.06, 10.97, 34.21], [-3.5, 3.45, 33.08], [-6.03, 2.52, 32.94], [-3.45, 0.51, 32.11], [-11.61, 3.87, 42.93], [-10.37, 1.61, 42.92], [-1.06, 1.56, 42.64], [-10.97, 5.7, 41.04], [-1.06, 4.5, 41.03], [-10.99, 2.73, 40.23], [-0.42, 0.37, 39.09], [-1.67, 2.72, 39.1], [-12.22, 5.09, 38.11], [-12.26, 2.16, 37.09], [-9.75, 3.31, 37.15], [-2.41, 4.02, 35.83], [-11.55, 3.92, 35.15], [-10.26, 1.57, 35.13], [-0.32, 1.67, 33.52], [-10.99, 5.79, 33.2], [-0.94, 4.38, 33.06], [-11.57, 4.35, 30.72], [-9.13, 10.95, 42.93], [-7.88, 8.69, 42.92], [-10.99, 8.63, 42.64], [-8.48, 0.98, 41.04], [-11.0, 11.57, 41.03], [-8.51, 9.81, 40.23], [-10.36, 7.45, 39.09], [-11.61, 9.8, 39.1], [-9.74, 0.38, 38.11], [-9.77, 9.24, 37.17], [-7.23, 10.36, 37.18], [-12.29, 11.14, 36.14], [-9.04, 11.03, 35.28], [-7.95, 8.59, 35.26], [-10.96, 8.67, 34.22], [-8.41, 0.92, 33.16], [-10.7, 11.34, 33.11], [-8.44, 10.01, 31.19]], "relaxed_positions_A": [[-8.28, 11.36, 8.13], [-6.21, 4.08, 7.47], [-6.21, 2.95, 9.65], [-8.28, 1.6, 9.72], [-8.28, 11.78, 11.81], [-6.21, 4.27, 11.78], [-6.21, 2.95, 13.86], [-8.28, 1.6, 13.86], [-8.28, 0.0, 15.93], [-6.21, 4.3, 15.93], [-6.21, 2.95, 18.0], [-8.28, 1.6, 18.0], [-8.28, 0.0, 20.07], [-6.21, 4.3, 20.07], [-6.21, 2.95, 22.14], [-8.28, 1.6, 22.14], [-8.28, 0.0, 24.21], [-6.21, 4.3, 24.21], [-6.23, 2.89, 26.28], [-8.27, 1.52, 26.36], [-8.68, 0.62, 28.85], [-6.27, 4.11, 28.42], [-5.84, 2.72, 30.52], [-6.65, 0.59, 31.5], [-8.28, 5.46, 8.13], [-6.21, 9.97, 7.47], [-6.21, 8.85, 9.65], [-8.28, 7.5, 9.72], [-8.28, 5.88, 11.81], [-6.21, 10.16, 11.78], [-6.21, 8.85, 13.86], [-8.28, 7.5, 13.86], [-8.28, 5.9, 15.93], [-6.21, 10.2, 15.93], [-6.21, 8.85, 18.0], [-8.28, 7.5, 18.0], [-8.28, 5.9, 20.07], [-6.21, 10.2, 20.07], [-6.21, 8.85, 22.14], [-8.28, 7.5, 22.14], [-8.28, 5.9, 24.21], [-6.21, 10.2, 24.21], [-6.22, 8.89, 26.43], [-8.26, 7.52, 26.32], [-8.26, 5.79, 28.3], [-6.31, 10.06, 28.73], [-5.3, 8.89, 30.93], [-7.98, 7.08, 30.57], [-4.14, 11.36, 8.13], [-2.07, 4.08, 7.47], [-2.07, 2.95, 9.65], [-4.14, 1.6, 9.72], [-4.14, 11.78, 11.81], [-2.07, 4.27, 11.78], [-2.07, 2.95, 13.86], [-4.14, 1.6, 13.86], [-4.14, 0.0, 15.93], [-2.07, 4.3, 15.93], [-2.07, 2.95, 18.0], [-4.14, 1.6, 18.0], [-4.14, 0.0, 20.07], [-2.07, 4.3, 20.07], [-2.07, 2.95, 22.14], [-4.14, 1.6, 22.14], [-4.14, 0.0, 24.21], [-2.07, 4.3, 24.21], [-2.1, 2.96, 26.33], [-4.16, 1.55, 26.27], [-4.25, 11.63, 28.28], [-1.89, 4.26, 28.45], [-2.17, 3.41, 31.0], [-3.72, 2.0, 29.66], [-4.14, 5.46, 8.13], [-2.07, 9.97, 7.47], [-2.07, 8.85, 9.65], [-4.14, 7.5, 9.72], [-4.14, 5.88, 11.81], [-2.07, 10.16, 11.78], [-2.07, 8.85, 13.86], [-4.14, 7.5, 13.86], [-4.14, 5.9, 15.93], [-2.07, 10.2, 15.93], [-2.07, 8.85, 18.0], [-4.14, 7.5, 18.0], [-4.14, 5.9, 20.07], [-2.07, 10.2, 20.07], [-2.07, 8.85, 22.14], [-4.14, 7.5, 22.14], [-4.14, 5.9, 24.21], [-2.07, 10.2, 24.21], [-2.1, 8.83, 26.25], [-4.17, 7.48, 26.3], [-4.11, 5.61, 28.14], [-2.02, 10.21, 28.3], [-2.61, 8.95, 30.34], [-3.9, 6.92, 30.34], [-0.0, 11.36, 8.13], [-10.35, 4.08, 7.47], [-10.35, 2.95, 9.65], [-12.42, 1.6, 9.72], [-12.42, 11.78, 11.81], [-10.35, 4.27, 11.78], [-10.35, 2.95, 13.86], [0.0, 1.6, 13.86], [0.0, 0.0, 15.93], [-10.35, 4.3, 15.93], [-10.35, 2.95, 18.0], [0.0, 1.6, 18.0], [0.0, 0.0, 20.07], [-10.35, 4.3, 20.07], [-10.35, 2.95, 22.14], [0.0, 1.6, 22.14], [0.0, 0.0, 24.21], [-10.35, 4.3, 24.21], [-10.27, 2.93, 26.19], [0.0, 1.7, 26.15], [-12.37, 0.18, 28.18], [-10.37, 4.32, 28.12], [-10.05, 1.32, 31.34], [-0.24, 1.5, 30.55], [-0.0, 5.46, 8.13], [-10.35, 9.97, 7.47], [-10.35, 8.85, 9.65], [-12.42, 7.5, 9.72], [-12.42, 5.88, 11.81], [-10.35, 10.16, 11.78], [-10.35, 8.85, 13.86], [0.0, 7.5, 13.86], [0.0, 5.9, 15.93], [-10.35, 10.2, 15.93], [-10.35, 8.85, 18.0], [0.0, 7.5, 18.0], [0.0, 5.9, 20.07], [-10.35, 10.2, 20.07], [-10.35, 8.85, 22.14], [0.0, 7.5, 22.14], [0.0, 5.9, 24.21], [-10.35, 10.2, 24.21], [-10.27, 8.96, 26.33], [-12.37, 7.68, 26.11], [-12.42, 6.03, 28.02], [-10.31, 10.24, 28.42], [-10.3, 7.38, 31.44], [-0.14, 7.24, 30.42], [-6.64, 6.24, 42.95], [-5.39, 3.98, 42.94], [-8.5, 3.93, 42.66], [-5.99, 8.07, 41.06], [-8.5, 6.87, 41.05], [-6.01, 5.11, 40.25], [-7.87, 2.75, 39.11], [-9.11, 5.09, 39.12], [-7.25, 7.47, 38.13], [-7.27, 4.54, 37.12], [-4.78, 5.67, 37.19], [-9.66, 6.2, 36.09], [-6.6, 6.31, 35.12], [-5.39, 3.99, 35.14], [-8.75, 3.85, 33.59], [-6.15, 8.38, 33.17], [-8.47, 7.01, 33.16], [-5.7, 5.61, 32.32], [-1.67, 8.6, 42.95], [-0.42, 6.34, 42.94], [-3.53, 6.29, 42.66], [-1.02, 10.43, 41.06], [-3.53, 9.23, 41.05], [-1.04, 7.46, 40.25], [-2.9, 5.1, 39.11], [-4.15, 7.45, 39.12], [-2.28, 9.82, 38.13], [-2.26, 6.85, 37.21], [-12.19, 8.06, 37.16], [-4.58, 8.37, 35.86], [-1.68, 8.66, 35.28], [-0.43, 6.25, 35.26], [-1.97, 6.96, 32.81], [-0.93, 10.47, 33.44], [-3.48, 9.5, 32.66], [-12.18, 10.22, 30.85], [-4.15, 1.53, 42.95], [-2.9, 11.06, 42.94], [-6.01, 11.0, 42.66], [-3.51, 3.35, 41.06], [-6.02, 2.15, 41.05], [-3.53, 0.39, 40.25], [-5.38, 9.82, 39.11], [-6.63, 0.37, 39.12], [-4.76, 2.75, 38.13], [-4.77, 11.6, 37.16], [-2.32, 1.03, 37.07], [-7.22, 1.7, 36.09], [-4.23, 1.55, 35.08], [-3.01, 10.98, 35.14], [-6.1, 10.99, 34.2], [-3.48, 3.46, 33.09], [-6.0, 2.52, 33.01], [-3.47, 0.52, 32.17], [-11.6, 3.88, 42.95], [-10.36, 1.62, 42.94], [-1.05, 1.57, 42.66], [-10.96, 5.71, 41.06], [-1.05, 4.51, 41.05], [-10.98, 2.75, 40.25], [-0.41, 0.39, 39.11], [-1.66, 2.73, 39.12], [-12.21, 5.11, 38.13], [-12.25, 2.17, 37.11], [-9.73, 3.34, 37.16], [-2.42, 4.01, 35.86], [-11.55, 3.93, 35.19], [-10.28, 1.58, 35.18], [-0.37, 1.62, 33.59], [-11.0, 5.79, 33.24], [-0.93, 4.37, 33.13], [-11.53, 4.3, 30.74], [-9.12, 10.96, 42.95], [-7.87, 8.7, 42.94], [-10.98, 8.65, 42.66], [-8.47, 0.99, 41.06], [-10.99, 11.59, 41.05], [-8.49, 9.82, 40.25], [-10.35, 7.46, 39.11], [-11.6, 9.81, 39.12], [-9.73, 0.39, 38.13], [-9.75, 9.26, 37.21], [-7.18, 10.35, 37.19], [-12.27, 11.11, 36.15], [-9.04, 11.05, 35.34], [-7.95, 8.6, 35.29], [-10.91, 8.71, 34.23], [-8.4, 0.95, 33.25], [-10.69, 11.4, 33.13], [-8.42, 9.97, 31.15]], "largest_force_eV_per_A": 0.035}, "notes_on_the_results": {"warnings": ["The joined cell has rearranged, moving an atom of As in AlInAs₂ by 2.2 Å and an atom of La in LaPt₂ by 3.3 Å, and another search could end elsewhere.", "The crystals have begun to react or mix, and the values include that. These atoms have lost at least half of their shortest bonds to their own crystal, and are bonded to the other: 1 As of AlInAs₂ (from Al to Pt), 1 Al of AlInAs₂ (from As to Pt) and 1 La of LaPt₂ (from Pt to As).", "Alone, the slab of LaPt₂ has rearranged, moving an atom of Pt by 3.3 Å. Its bare levels are that slab's, and the work is measured against it.", "The joined cell is the search's own, and wasn't started again from the lower bare film, so it may not be the lowest. A lower one would have a higher work, and could have another line-up and dipole.", "The comparison with measurements had each search's own bare slabs and joined cell, so it doesn't test a work that is found this way."]}, "run_times": ["structure search with the learned potential PET-MAD and D3 (234 atoms): 824 s on 16 vCPUs (AMD EPYC).", "r²SCAN+rVV10 potentials and edges of a bulk crystal in our DFT code (4 atoms): 4 s on 16 vCPUs (AMD EPYC).", "HSE06 band edges of a bulk crystal in our DFT code (4 atoms): 7 s on 16 vCPUs (AMD EPYC).", "r²SCAN+rVV10 relaxation of a slab in our DFT code, 7 runs (90 to 234 atoms): 261 to 1,577 s each on 16 vCPUs (Intel Xeon).", "r²SCAN+rVV10 single point of a slab in our DFT code, 3 runs (234 atoms): 561 to 1,783 s each on 60 vCPUs (AMD EPYC, Intel Xeon).", "r²SCAN+rVV10 single point of a slab in our DFT code, 4 runs (90 to 144 atoms): 420 to 1,106 s each on 16 vCPUs (Intel Xeon).", "r²SCAN+rVV10 relaxation of the film that starts from the table's slab in our DFT code (90 atoms): 284 s on 16 vCPUs (Intel Xeon).", "r²SCAN+rVV10 single point of the film that starts from the table's slab in our DFT code (90 atoms): 278 s on 16 vCPUs (Intel Xeon).", "HSE06 band edges of AlInAs₂, at listed points and over the zone, in our DFT code (4 atoms): 10 s on 16 vCPUs (AMD EPYC)."]}